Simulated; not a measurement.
{"subject": "Diffusion of Bi along the Σ3 (111)[1-10] symmetric tilt boundary of Cu (fcc)", "series": ["Solutes and the host's own atoms diffusing along the Σ3 (111)[1-10] symmetric tilt boundary of Cu (fcc), in which the moving element changes", "Diffusion of Bi along grain boundaries of Cu (fcc), in which the boundary changes", "Diffusion of Bi along the Σ3 (111)[1-10] symmetric tilt boundary of metals, in which the host changes"], "method": "Plane-wave PAW r²SCAN, at a cutoff of 450 eV, with no spin–orbit coupling, zero-point energy, tunnelling or entropy. The periodic cell has 144 sites and one defect, 8.8 Å from its images. Its size is fixed, as are the atoms at its second boundary, 12.4 Å away. The perfect crystal's cell has 108 sites, and meshes that are about as dense. A learned potential proposed the defect's forms and the hops between them, some of several atoms at once, within about 4.5 Å of the boundary. An optimiser of ours then relaxed on r²SCAN's forces the forms that might be lowest, and the forms and saddles of the lowest routes, aiming at 0.03 eV/Å, on 6 k-points and with a Gaussian smearing of 0.25 eV. Those runs had no spin. Hops in which atoms pass from site to site in a ring round the cell were left out. Each relaxed hop was traced from end to end, in steps that move no atom by more than about 1 Å, so a short one may have no points but its ends and its top. No frequencies were calculated. Each energy is a single point on 35 k-points, with a search for lower electronic states, extrapolated from a smearing of 0.15 eV. There the program solves a few k-points and interpolates to the rest, and the search's trials take a coarser mesh. The other methods are such single points on r²SCAN's deciding structures, on 35 k-points, scaled to their own volume of Cu: PBEsol (360 eV, lengths × 0.9964) and RPBE (360 eV, lengths × 1.0269). Lengths, charges and moments are r²SCAN's. A route is a chain of hops that carries Bi on without end, at least partly along the named direction, and its migration barrier is its highest point over that defect's lowest form. A guest and its vacancy or extra atom travel together, within about half the cell's width, so routes on which they part are left out. Each activation energy counts from the lowest state in its own cell, so where the boundary binds the mover it can have a higher one than the crystal and still carry more. An activation energy adds the cost of forming that defect from the lowest state of Bi in the same cell, with the host's atoms taken from or given to the perfect crystal.", "known_errors": "In random cases without a gap, a second search, twice as hard and on another potential, changed the easiest direction's value by 0.03 eV on average (2% of the mean value), and by over 0.1 eV in 4 of 32, and the other direction's by 0.02 eV on average (1% of the mean value), and by over 0.1 eV in 3 of 32. In tests, mostly of metals' grain boundaries, a new search in a cell of about twice the area changed the easiest direction's value by 0.15 eV on average (8% of the mean value), and by over 0.1 eV in 7 of 12, and the other direction's by 0.13 eV on average (6% of the mean value), and by over 0.1 eV in 3 of 11. One ordered boundary or interface at 0 K isn't a real one, which is more disordered and has many routes.", "lab_check": "This sort missed its lab check, of activation energies in metals. Differences between guests in one metal were off by 0.41 eV, or 148% of their measured size. Differences between metals' self-diffusion were off by 0.50 eV, or 54% of their measured size. Most guests' measurements are of the triple product, which includes segregation, and were compared with the route's top over the guest in the perfect crystal. The median of three of our higher-energy boundaries stood for a polycrystal. Each was taken in its easiest direction, though a real polycrystal needs the harder ones too.", "clean_boundary": {"method": "r²SCAN", "crystal": "fcc", "sigma": 3, "disorientation_deg": 60.0, "energy_J_m2": 0.024, "excess_volume_A": -0.0, "work_of_separation_J_m2": 3.15, "roomiest_hole_radius_A": 1.79, "roomiest_hole_radius_in_the_bulk_A": 1.79, "repeat_in_coincidence_cells": 1, "found_by": "A search of 3,379 trials on interatomic potentials, ranked by the learned PET-MAD, varied the grains' slide, the boundary's number of atoms and its repeat, at the crystal's composition. r²SCAN relaxed the lowest candidates, and this is the lowest of those that ended soundly, or the simplest that ties with it."}, "in_the_perfect_crystal": [{"defect": "Bi on a site", "searched": {"PET-MAD": {"starts": 5, "forms": 1}, "r²SCAN": {"forms": 1}}, "forms": [{"form": "A", "Bi": {"neighbours_A": {"Cu": [2.66, 2.66, 2.66, 2.67, 2.67, 2.67, 2.67, 2.67, 2.67, 2.67, 2.67, 2.67]}, "next_atom_beyond_those_A": 3.59, "Voronoi_volume_A3": 13.4, "from_the_nearest_Cu_site_A": 0.0, "Bader_charge_e": 0.14}, "over_the_lowest_form_eV": {"r²SCAN": 0.0}}], "lowest_form_over_the_lowest_state_of_Bi_here_eV": {"r²SCAN": 0.0, "PBEsol": 0.0, "RPBE": 0.0}}, {"defect": "Bi in place of Cu, with one Cu vacancy", "searched": {"PET-MAD": {"starts": 20, "forms": 5, "paths": 9}, "r²SCAN": {"forms": 2, "paths": 2, "further_tops_looked_at": 1}}, "forms": [{"form": "A", "Bi": {"neighbours_A": {"Cu": [2.59, 2.59, 2.59, 2.59, 2.67, 2.67, 2.77, 2.77, 2.78, 2.78, 2.85]}, "next_atom_beyond_those_A": 3.34, "Voronoi_volume_A3": 15.1, "from_the_nearest_Cu_site_A": 0.32, "Bader_charge_e": 0.17}, "emptiest_Cu_site_before_it_was_emptied": {"neighbours_A": {"Cu": [2.53, 2.53, 2.53, 2.53, 2.53, 2.53, 2.53, 2.53, 2.53, 2.53, 2.53, 2.53]}, "next_atom_beyond_those_A": 3.58, "Voronoi_volume_A3": 11.4}, "nearest_atom_to_that_site_now_A": 2.21, "Bi_to_that_A": 2.21, "over_the_lowest_form_eV": {"r²SCAN": 0.0}}, {"form": "B", "Bi": {"neighbours_A": {"Cu": [2.65, 2.66, 2.66, 2.66, 2.66, 2.67, 2.67, 2.68, 2.68, 2.68, 2.68, 2.68]}, "next_atom_beyond_those_A": 3.57, "Voronoi_volume_A3": 13.4, "from_the_nearest_Cu_site_A": 0.03, "Bader_charge_e": 0.15}, "emptiest_Cu_site_before_it_was_emptied": {"neighbours_A": {"Cu": [2.53, 2.53, 2.53, 2.53, 2.53, 2.53, 2.53, 2.53, 2.53, 2.53, 2.53, 2.53]}, "next_atom_beyond_those_A": 3.58, "Voronoi_volume_A3": 11.4}, "nearest_atom_to_that_site_now_A": 2.39, "Bi_to_that_A": 4.35, "over_the_lowest_form_eV": {"r²SCAN": 0.59}}], "lowest_form_over_the_lowest_state_of_Bi_here_eV": {"r²SCAN": 0.55, "PBEsol": 0.64, "RPBE": 0.49}, "main_hops": [{"hop": 1, "between_forms": ["A", "A"], "atoms_that_move_A": [["Bi", 1.89]], "Bi_at_the_top": {"neighbours_A": {"Cu": [2.51, 2.51, 2.51, 2.51, 2.84, 2.84, 2.84, 2.85]}, "next_atom_beyond_those_A": 3.33, "Voronoi_volume_A3": 16.3, "Bader_charge_e": 0.26}, "top_over_its_two_ends_eV": {"r²SCAN": [0.31, 0.31]}, "top_over_the_lowest_form_eV": {"r²SCAN": 0.31}}, {"hop": 2, "between_forms": ["A", "B"], "atoms_that_move_A": [["Cu", 2.38]], "Cu_at_the_top": {"neighbours_A": {"Cu": [2.33, 2.34, 2.35, 2.37]}, "next_atom_beyond_those_A": 2.69, "Voronoi_volume_A3": 14.6, "Bader_charge_e": 0.06}, "top_over_its_two_ends_eV": {"r²SCAN": [0.91, 0.33]}, "top_over_the_lowest_form_eV": {"r²SCAN": 0.91}}], "lowest_route_in_any_direction": {"hops_in_a_repeat": 7, "repeat_A": 2.53, "highest_hop": 2, "migration_barrier_eV": {"r²SCAN": 0.91, "PBEsol": 0.92, "RPBE": 0.78}}}, {"defect": "Bi as an interstitial, or on a site beside an interstitial Cu atom", "not_calculated": "The learned potential put this defect's forms, and any routes that it found, over 1 eV above another's."}], "at_the_boundary": [{"defect": "Bi on a site", "searched": {"PET-MAD": {"starts": 15, "forms": 3}, "r²SCAN": {"forms": 3}}, "forms": [{"form": "A", "Bi": {"height_A": 0.0, "neighbours_A": {"Cu": [2.64, 2.64, 2.64, 2.64, 2.64, 2.64, 2.68, 2.68, 2.68, 2.68, 2.68, 2.68]}, "next_atom_beyond_those_A": 3.58, "Voronoi_volume_A3": 13.3, "from_the_nearest_Cu_site_A": 0.02, "Bader_charge_e": 0.14}, "over_the_lowest_form_eV": {"r²SCAN": 0.0}}, {"form": "B", "Bi": {"height_A": 2.06, "neighbours_A": {"Cu": [2.64, 2.64, 2.64, 2.64, 2.64, 2.64, 2.68, 2.68, 2.68, 2.68, 2.68, 2.68]}, "next_atom_beyond_those_A": 3.59, "Voronoi_volume_A3": 13.3, "from_the_nearest_Cu_site_A": 0.02, "Bader_charge_e": 0.14}, "over_the_lowest_form_eV": {"r²SCAN": 0.02}}, {"form": "C", "Bi": {"height_A": 4.11, "neighbours_A": {"Cu": [2.64, 2.64, 2.64, 2.64, 2.64, 2.64, 2.67, 2.68, 2.68, 2.68, 2.68, 2.68]}, "next_atom_beyond_those_A": 3.59, "Voronoi_volume_A3": 13.3, "from_the_nearest_Cu_site_A": 0.02, "Bader_charge_e": 0.14}, "over_the_lowest_form_eV": {"r²SCAN": 0.08}}], "lowest_form_over_the_lowest_state_of_Bi_here_eV": {"r²SCAN": 0.0, "PBEsol": 0.0, "RPBE": 0.0}}, {"defect": "Bi in place of Cu, with one Cu vacancy", "searched": {"PET-MAD": {"starts": 59, "forms": 28, "paths": 112}, "r²SCAN": {"forms": 9, "paths": 3, "further_tops_looked_at": 6}}, "forms": [{"form": "A", "Bi": {"height_A": 0.0, "neighbours_A": {"Cu": [2.58, 2.58, 2.6, 2.6, 2.68, 2.68, 2.76, 2.77, 2.77, 2.77, 2.81]}, "next_atom_beyond_those_A": 3.37, "Voronoi_volume_A3": 15.0, "from_the_nearest_Cu_site_A": 0.27, "Bader_charge_e": 0.17}, "emptiest_Cu_site_before_it_was_emptied": {"height_A": 0.0, "neighbours_A": {"Cu": [2.53, 2.53, 2.53, 2.53, 2.53, 2.53, 2.53, 2.53, 2.53, 2.53, 2.53, 2.53]}, "next_atom_beyond_those_A": 3.58, "Voronoi_volume_A3": 11.4}, "nearest_atom_to_that_site_now_A": 2.26, "Bi_to_that_A": 2.26, "over_the_lowest_form_eV": {"r²SCAN": 0.0}}, {"form": "B", "Bi": {"height_A": 2.34, "neighbours_A": {"Cu": [2.58, 2.58, 2.6, 2.6, 2.65, 2.66, 2.74, 2.74, 2.8, 2.8, 2.86]}, "next_atom_beyond_those_A": 3.31, "Voronoi_volume_A3": 15.0, "from_the_nearest_Cu_site_A": 0.35, "Bader_charge_e": 0.17}, "emptiest_Cu_site_before_it_was_emptied": {"height_A": 4.13, "neighbours_A": {"Cu": [2.53, 2.53, 2.53, 2.53, 2.53, 2.53, 2.53, 2.53, 2.53, 2.53, 2.53, 2.53]}, "next_atom_beyond_those_A": 3.57, "Voronoi_volume_A3": 11.4}, "nearest_atom_to_that_site_now_A": 2.18, "Bi_to_that_A": 2.18, "over_the_lowest_form_eV": {"r²SCAN": 0.01}}, {"form": "C", "Bi": {"height_A": 2.06, "neighbours_A": {"Cu": [2.58, 2.58, 2.6, 2.61, 2.68, 2.68, 2.76, 2.76, 2.77, 2.77, 2.8]}, "next_atom_beyond_those_A": 3.37, "Voronoi_volume_A3": 15.0, "from_the_nearest_Cu_site_A": 0.27, "Bader_charge_e": 0.17}, "emptiest_Cu_site_before_it_was_emptied": {"height_A": 2.07, "neighbours_A": {"Cu": [2.53, 2.53, 2.53, 2.53, 2.53, 2.53, 2.53, 2.53, 2.53, 2.53, 2.53, 2.53]}, "next_atom_beyond_those_A": 3.57, "Voronoi_volume_A3": 11.4}, "nearest_atom_to_that_site_now_A": 2.26, "Bi_to_that_A": 2.26, "over_the_lowest_form_eV": {"r²SCAN": 0.02}}, {"form": "D", "Bi": {"height_A": 0.0, "neighbours_A": {"Cu": [2.64, 2.64, 2.66, 2.67, 2.67, 2.67, 2.67, 2.67, 2.68, 2.68, 2.68, 2.68]}, "next_atom_beyond_those_A": 3.58, "Voronoi_volume_A3": 13.4, "from_the_nearest_Cu_site_A": 0.02, "Bader_charge_e": 0.15}, "emptiest_Cu_site_before_it_was_emptied": {"height_A": 0.0, "neighbours_A": {"Cu": [2.53, 2.53, 2.53, 2.53, 2.53, 2.53, 2.53, 2.53, 2.53, 2.53, 2.53, 2.53]}, "next_atom_beyond_those_A": 3.58, "Voronoi_volume_A3": 11.4}, "nearest_atom_to_that_site_now_A": 2.39, "Bi_to_that_A": 4.36, "over_the_lowest_form_eV": {"r²SCAN": 0.61}}], "lowest_form_over_the_lowest_state_of_Bi_here_eV": {"r²SCAN": 0.52, "PBEsol": 0.62, "RPBE": 0.46}, "main_hops": [{"hop": 1, "between_forms": ["A", "A"], "atoms_that_move_A": [["Bi", 1.99]], "Bi_at_the_top": {"height_A": 0.0, "neighbours_A": {"Cu": [2.47, 2.52, 2.52, 2.52, 2.83, 2.84, 2.84, 2.84]}, "next_atom_beyond_those_A": 3.3, "Voronoi_volume_A3": 16.3, "Bader_charge_e": 0.27}, "top_over_its_two_ends_eV": {"r²SCAN": [0.39, 0.39]}, "top_over_the_lowest_form_eV": {"r²SCAN": 0.39}}, {"hop": 2, "between_forms": ["A", "one that isn't listed"], "atoms_that_move_A": [["Cu", 2.26]], "Cu_at_the_top": {"height_A": 0.0, "neighbours_A": {"Cu": [2.26, 2.37, 2.37, 2.37, 2.65, 2.65, 2.74, 2.74]}, "next_atom_beyond_those_A": 3.21, "Voronoi_volume_A3": 14.4, "Bader_charge_e": 0.06}, "top_over_the_lowest_form_eV": {"r²SCAN": 0.82}}, {"hop": 3, "between_forms": ["A", "D"], "atoms_that_move_A": [["Cu", 2.37]], "Cu_at_the_top": {"height_A": 0.0, "neighbours_A": {"Cu": [2.26, 2.38, 2.38, 2.4, 2.63, 2.63, 2.76, 2.76]}, "next_atom_beyond_those_A": 3.09, "Voronoi_volume_A3": 14.3, "Bader_charge_e": 0.05}, "top_over_its_two_ends_eV": {"r²SCAN": [0.89, 0.28]}, "top_over_the_lowest_form_eV": {"r²SCAN": 0.89}}], "lowest_route_along_[1-10]": {"hops_in_a_repeat": 10, "repeat_A": {"[1-10]": 1.26, "[11-2]": 2.19}, "highest_hop": 3, "migration_barrier_eV": {"r²SCAN": 0.89, "PBEsol": 0.89, "RPBE": 0.75}}, "lowest_route_along_[11-2]": {"hops_in_a_repeat": 10, "repeat_A": {"[1-10]": 1.26, "[11-2]": 2.19}, "highest_hop": 3, "migration_barrier_eV": {"r²SCAN": 0.89, "PBEsol": 0.89, "RPBE": 0.75}}}, {"defect": "Bi as an interstitial, or on a site beside an interstitial Cu atom", "not_calculated": "The learned potential put this defect's forms, and any routes that it found, over 1 eV above another's."}], "result": {"in the perfect crystal": {"carried_in_r²SCAN_by": "Bi in place of Cu, with one Cu vacancy", "activation_energy_eV": {"r²SCAN": 1.46, "PBEsol": 1.56, "RPBE": 1.26}}, "along [1-10]": {"carried_in_r²SCAN_by": "Bi in place of Cu, with one Cu vacancy", "activation_energy_eV": {"r²SCAN": 1.41, "PBEsol": 1.51, "RPBE": 1.21}}, "along [11-2]": {"carried_in_r²SCAN_by": "Bi in place of Cu, with one Cu vacancy", "activation_energy_eV": {"r²SCAN": 1.41, "PBEsol": 1.51, "RPBE": 1.21}}, "segregation_energy_eV_negative_if_bound": {"r²SCAN": 0.03, "PBEsol": 0.02, "RPBE": 0.03}, "easiest_top_over_the_lowest_state_in_the_perfect_crystal_eV": {"r²SCAN": 1.44, "PBEsol": 1.54, "RPBE": 1.24}, "easiest_direction_less_the_perfect_crystal_eV": {"r²SCAN": -0.05, "PBEsol": -0.05, "RPBE": -0.05}, "with_the_segregation_energy_counted": {"about": "That difference plus the segregation energy is the change in the activation energy of the flux of Bi, while it's dilute and in equilibrium with the perfect crystal. A strongly bound one soon fills its sites, and then gains less."}, "log10_rates": {"about": "The common logarithm of (kT/h) exp(−E/kT), per second, with that activation energy as E. The prefactor is assumed, and entropies and correlation are left out, so it may be off by a few powers of ten.", "at_100_C": {"easiest direction": {"r²SCAN": -6.2, "PBEsol": -7.5, "RPBE": -3.5, "spread": 4.0}, "perfect crystal": {"r²SCAN": -6.8, "PBEsol": -8.2, "RPBE": -4.1, "spread": 4.1}}, "at_400_C": {"easiest direction": {"r²SCAN": 2.6, "PBEsol": 1.8, "RPBE": 4.1, "spread": 2.3}, "perfect crystal": {"r²SCAN": 2.2, "PBEsol": 1.5, "RPBE": 3.7, "spread": 2.2}}}}, "structures": {"of": "Bi in place of Cu, with one Cu vacancy, at the boundary, relaxed in r²SCAN", "cell_A": [[7.5851, -4.3793, 0.0], [7.5851, 4.3793, 0.0], [0.0, 0.0, 24.7719]], "boundary_at_z_A": 12.39, "symbols": "Cu Cu Cu Cu Cu Cu Cu Cu Cu Cu Cu Cu Cu Cu Cu Cu Cu Cu Cu Cu Cu Cu Cu Cu Cu Cu Cu Cu Cu Cu Cu Cu Cu Cu Cu Cu Cu Cu Cu Cu Cu Cu Cu Cu Cu Cu Cu Cu Cu Cu Cu Cu Cu Cu Cu Cu Cu Cu Cu Cu Cu Cu Cu Cu Cu Cu Cu Cu Cu Cu Cu Cu Cu Cu Cu Cu Cu Cu Cu Cu Cu Cu Cu Cu Cu Cu Cu Cu Cu Cu Cu Cu Cu Cu Cu Cu Cu Cu Cu Cu Cu Cu Cu Cu Cu Cu Cu Cu Cu Cu Cu Cu Cu Cu Cu Cu Cu Cu Cu Cu Cu Cu Cu Cu Cu Cu Cu Cu Cu Cu Cu Cu Cu Cu Cu Cu Cu Cu Cu Cu Cu Cu Bi", "lowest_form_A": [[1.26, 0.0, 0.0], [3.79, -0.0, 0.0], [5.06, 2.19, 0.0], [5.06, -2.19, 0.0], [6.32, -0.0, 0.0], [7.58, 2.19, 0.0], [7.58, -2.19, 0.0], [8.85, 0.0, 0.0], [10.11, 2.19, 0.0], [10.11, -2.19, 0.0], [11.38, -0.0, 0.0], [13.91, -0.0, 0.0], [1.26, 1.46, 2.05], [2.53, 0.73, 4.1], [1.26, 0.0, 6.15], [1.24, 1.47, 8.18], [2.58, 0.8, 10.14], [2.58, 0.79, 14.64], [1.25, 1.47, 16.59], [1.26, 0.0, 18.62], [2.53, 0.73, 20.67], [1.26, 1.46, 22.72], [3.79, 1.46, 2.06], [5.06, 0.73, 4.12], [3.79, 0.0, 6.16], [3.82, 1.48, 8.19], [5.04, 0.74, 10.32], [5.04, 0.74, 14.46], [3.82, 1.48, 16.58], [3.79, 0.0, 18.61], [5.05, 0.74, 20.66], [3.79, 1.46, 22.71], [5.06, 3.65, 2.06], [6.32, 2.92, 4.11], [5.07, 2.2, 6.17], [5.06, 3.67, 8.24], [6.31, 2.92, 10.31], [5.04, 2.18, 12.39], [6.31, 2.92, 14.47], [5.06, 3.67, 16.54], [5.06, 2.2, 18.61], [6.32, 2.92, 20.66], [5.06, 3.65, 22.71], [5.05, -0.73, 2.06], [6.31, -1.46, 4.12], [5.04, -2.18, 6.18], [5.04, -0.72, 8.25], [6.29, -1.44, 10.31], [5.03, -2.16, 12.39], [6.29, -1.44, 14.47], [5.04, -0.72, 16.52], [5.04, -2.18, 18.59], [6.31, -1.46, 20.66], [5.05, -0.73, 22.71], [6.32, 1.46, 2.06], [7.58, 0.73, 4.12], [6.31, 0.0, 6.19], [6.33, 1.47, 8.24], [7.56, 0.71, 10.31], [6.24, 0.0, 12.38], [7.56, 0.71, 14.47], [6.32, 1.47, 16.53], [6.31, 0.0, 18.59], [7.58, 0.73, 20.66], [6.32, 1.46, 22.71], [7.58, 3.65, 2.06], [8.85, 2.92, 4.11], [7.58, 2.19, 6.16], [7.58, 3.65, 8.21], [8.84, 2.85, 10.21], [7.53, 2.13, 12.39], [8.84, 2.85, 14.57], [7.58, 3.65, 16.56], [7.58, 2.19, 18.61], [8.85, 2.92, 20.66], [7.58, 3.65, 22.72], [7.58, -0.73, 2.06], [8.85, -1.46, 4.11], [7.57, -2.18, 6.16], [7.57, -0.74, 8.24], [8.83, -1.46, 10.29], [7.51, -2.12, 12.39], [8.83, -1.46, 14.48], [7.57, -0.74, 16.54], [7.57, -2.19, 18.62], [8.85, -1.46, 20.66], [7.58, -0.73, 22.71], [8.85, 1.46, 2.06], [10.11, 0.73, 4.12], [8.84, -0.01, 6.17], [8.84, 1.43, 8.21], [10.1, 0.7, 10.3], [8.8, -0.0, 12.39], [10.1, 0.7, 14.48], [8.84, 1.43, 16.56], [8.84, -0.01, 18.6], [10.11, 0.73, 20.66], [8.85, 1.46, 22.71], [10.11, 3.65, 2.06], [11.37, 2.92, 4.11], [10.11, 2.19, 6.17], [10.11, 3.65, 8.2], [11.35, 2.93, 10.32], [10.15, 2.02, 12.38], [11.36, 2.93, 14.45], [10.11, 3.64, 16.57], [10.1, 2.18, 18.61], [11.37, 2.92, 20.66], [10.11, 3.65, 22.72], [10.11, -0.73, 2.06], [11.38, -1.46, 4.11], [10.11, -2.19, 6.16], [10.11, -0.74, 8.23], [11.4, -1.44, 10.29], [10.17, -2.02, 12.39], [11.4, -1.44, 14.48], [10.11, -0.74, 16.54], [10.11, -2.19, 18.62], [11.38, -1.46, 20.66], [10.11, -0.73, 22.71], [11.37, 1.46, 2.06], [12.64, 0.73, 4.12], [11.37, 0.0, 6.18], [11.36, 1.46, 8.24], [12.63, 0.76, 10.31], [11.44, 0.0, 12.39], [12.63, 0.76, 14.47], [11.36, 1.46, 16.53], [11.37, 0.0, 18.59], [12.64, 0.73, 20.65], [11.37, 1.46, 22.71], [13.9, 1.46, 2.06], [15.17, 0.73, 4.1], [13.9, 0.01, 6.16], [13.89, 1.47, 8.22], [15.13, 0.75, 10.23], [13.9, 0.02, 12.39], [15.13, 0.75, 14.54], [13.89, 1.47, 16.55], [13.9, 0.01, 18.61], [15.17, 0.73, 20.67], [13.9, 1.46, 22.71], [1.54, 0.01, 12.39]], "top_of_the_easiest_route_A": [[1.26, 0.0, 0.0], [3.79, 0.0, 0.0], [5.06, 2.19, 0.0], [5.06, -2.19, 0.0], [6.32, 0.0, 0.0], [7.58, 2.19, 0.0], [7.58, -2.19, 0.0], [8.85, 0.0, 0.0], [10.11, 2.19, 0.0], [10.11, -2.19, 0.0], [11.38, 0.0, 0.0], [13.91, 0.0, 0.0], [1.26, 1.46, 2.06], [2.53, 0.73, 4.1], [1.25, 0.01, 6.14], [1.25, 1.47, 8.19], [2.59, 0.79, 10.14], [2.59, 0.79, 14.64], [1.25, 1.47, 16.58], [1.26, 0.0, 18.64], [2.53, 0.73, 20.67], [1.26, 1.46, 22.72], [3.79, 1.46, 2.06], [5.06, 0.74, 4.12], [3.79, 0.01, 6.16], [3.83, 1.48, 8.19], [5.05, 0.72, 10.35], [5.05, 0.72, 14.42], [3.83, 1.48, 16.58], [3.79, 0.01, 18.62], [5.06, 0.74, 20.66], [3.79, 1.46, 22.72], [5.06, 3.65, 2.06], [6.32, 2.93, 4.11], [5.07, 2.2, 6.17], [5.06, 3.67, 8.24], [6.32, 2.93, 10.31], [5.09, 2.17, 12.39], [6.32, 2.93, 14.46], [5.06, 3.67, 16.54], [5.07, 2.2, 18.6], [6.32, 2.93, 20.66], [5.06, 3.65, 22.71], [5.05, -0.73, 2.06], [6.31, -1.45, 4.12], [5.05, -2.18, 6.18], [5.04, -0.71, 8.24], [6.25, -1.43, 10.36], [4.48, -0.85, 12.39], [6.26, -1.43, 14.42], [5.04, -0.71, 16.53], [5.04, -2.18, 18.6], [6.31, -1.45, 20.65], [5.05, -0.73, 22.71], [6.32, 1.46, 2.06], [7.58, 0.73, 4.12], [6.32, 0.01, 6.19], [6.33, 1.47, 8.25], [7.6, 0.73, 10.28], [6.51, 0.12, 12.39], [7.6, 0.73, 14.49], [6.33, 1.47, 16.52], [6.32, 0.01, 18.58], [7.58, 0.73, 20.66], [6.32, 1.46, 22.71], [7.58, 3.65, 2.06], [8.85, 2.92, 4.1], [7.58, 2.19, 6.16], [7.58, 3.66, 8.21], [8.84, 2.87, 10.19], [7.62, 2.2, 12.39], [8.84, 2.87, 14.58], [7.58, 3.66, 16.57], [7.58, 2.19, 18.61], [8.85, 2.92, 20.67], [7.58, 3.65, 22.72], [7.58, -0.73, 2.06], [8.85, -1.46, 4.11], [7.57, -2.18, 6.16], [7.57, -0.74, 8.25], [8.82, -1.46, 10.31], [7.47, -2.11, 12.39], [8.83, -1.46, 14.47], [7.57, -0.74, 16.52], [7.57, -2.18, 18.61], [8.85, -1.46, 20.66], [7.58, -0.73, 22.71], [8.85, 1.46, 2.06], [10.11, 0.73, 4.11], [8.84, -0.01, 6.17], [8.85, 1.44, 8.2], [10.12, 0.7, 10.28], [8.9, -0.0, 12.39], [10.12, 0.69, 14.49], [8.85, 1.44, 16.57], [8.84, -0.01, 18.6], [10.11, 0.73, 20.66], [8.85, 1.46, 22.71], [10.11, 3.65, 2.05], [11.38, 2.92, 4.11], [10.11, 2.19, 6.15], [10.1, 3.66, 8.17], [11.32, 2.9, 10.21], [10.2, 2.03, 12.39], [11.33, 2.9, 14.56], [10.1, 3.65, 16.61], [10.1, 2.18, 18.62], [11.37, 2.92, 20.66], [10.11, 3.65, 22.72], [10.11, -0.73, 2.06], [11.38, -1.46, 4.11], [10.11, -2.19, 6.16], [10.11, -0.75, 8.23], [11.41, -1.44, 10.29], [10.22, -2.04, 12.39], [11.41, -1.44, 14.48], [10.11, -0.75, 16.54], [10.11, -2.19, 18.62], [11.38, -1.46, 20.66], [10.11, -0.73, 22.71], [11.37, 1.46, 2.06], [12.64, 0.74, 4.12], [11.37, -0.0, 6.17], [11.36, 1.45, 8.21], [12.63, 0.77, 10.32], [11.47, 0.01, 12.39], [12.63, 0.77, 14.45], [11.36, 1.45, 16.56], [11.37, -0.0, 18.6], [12.64, 0.74, 20.66], [11.37, 1.46, 22.71], [13.9, 1.46, 2.06], [15.16, 0.74, 4.1], [13.9, 0.01, 6.17], [13.88, 1.49, 8.24], [15.11, 0.77, 10.24], [13.88, 0.05, 12.39], [15.11, 0.77, 14.54], [13.88, 1.49, 16.54], [13.9, 0.01, 18.6], [15.16, 0.74, 20.67], [13.9, 1.46, 22.71], [1.51, 0.04, 12.39]]}, "run_times": ["search for forms and paths on the learned potential PET-MAD, 13 runs (107 to 144 atoms): 2 to 3,515 s each on 8 vCPUs (AMD EPYC, Intel Xeon).", "search for forms and paths on the learned potential PET-MAD, 2 runs (143 to 145 atoms): 556 to 6,006 s each on 16 vCPUs (AMD EPYC, Intel Xeon).", "force constants on the learned potential PET-MAD, from which DFT's optimiser starts, 7 runs (143 to 144 atoms): 48 to 198 s each on 8 vCPUs (AMD EPYC, Intel Xeon).", "r²SCAN relaxations of forms, paths and saddles in the DFT code, 8 runs (143 to 144 atoms): 11 to 51 s each on one H100.", "r²SCAN single point, with a search for lower electronic states, in the DFT code, 10 runs (143 to 144 atoms): 46 to 66 s each on one H100.", "PBEsol stresses of the perfect crystal, for its lattice, in the DFT code (1 atoms): 4 s on 16 vCPUs (AMD EPYC).", "PBEsol single point, with a search for lower electronic states, in the DFT code, 5 runs (143 to 144 atoms): 23 to 38 s each on one H100.", "RPBE stresses of the perfect crystal, for its lattice, in the DFT code (1 atoms): 5 s on 16 vCPUs (AMD EPYC).", "RPBE single point, with a search for lower electronic states, in the DFT code, 5 runs (143 to 144 atoms): 24 to 34 s each on one H100.", "r²SCAN single point, with a search for lower electronic states, in the DFT code, 7 runs (107 to 144 atoms): 341 to 880 s each on 16 vCPUs (AMD EPYC).", "PBEsol single point, with a search for lower electronic states, in the DFT code (144 atoms): 567 s on 16 vCPUs (AMD EPYC).", "RPBE single point, with a search for lower electronic states, in the DFT code (144 atoms): 441 s on 16 vCPUs (AMD EPYC).", "r²SCAN relaxations of forms, paths and saddles in the DFT code, 5 runs (107 to 108 atoms): 104 to 259 s each on 8 vCPUs (AMD EPYC).", "PBEsol single point, with a search for lower electronic states, in the DFT code, 4 runs (107 to 108 atoms): 309 to 515 s each on 8 vCPUs (AMD EPYC).", "RPBE single point, with a search for lower electronic states, in the DFT code, 4 runs (107 to 108 atoms): 333 to 407 s each on 8 vCPUs (AMD EPYC)."]}